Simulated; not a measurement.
{"material": "amorphous Ga₁₅Te₇₃.₁S₁₁.₉", "family": "chalcogenide glasses", "design": {"Ge": 0, "As": 0, "Sb": 0, "Si": 0, "Ga": 15, "chalcogens": {"Te": 86, "S": 14}}, "nominal_atomic_percent": {"Ga": 15, "Te": 73.1, "S": 11.9}, "method": "One small cell of this glass, which a learned potential quenched from the melt. r²SCAN-D3 in the DFT code relaxed the atoms without spin, in a cell whose volume the potential had set, and HSE06 was run on the result. A gap lies between a cell's highest filled and lowest empty levels at Γ. The gap without tail states leaves about four orbitals per hundred atoms out of each band. The formation energy is from the elements' crystals, with no correction. The quench is many orders of magnitude faster than any real melt's, and the glass has no hydrogen or pores, so a deposited film may be denser or lighter. This composition may crystallise or unmix when it is really melted. In tests r²SCAN-D3 lowered the potential's resting cells by 20 to 75 meV/atom, so the potential's structures are approximate.", "check_against_measurements": "None of these values has been checked against measurements.", "atoms_in_the_cell": {"Ga": 12, "S": 10, "Te": 59}, "shows_crystalline_order": false, "formation_energy_ev_per_atom": -0.102, "r2scan_gap_ev": 0.148, "r2scan_gap_without_tail_states_ev": 0.86, "hse06_gap_ev": 0.234, "hse06_gap_without_tail_states_ev": 1.182, "relaxation": {"converged": true, "steps": 34, "energy_change_ev": -3.457, "largest_force_left_ev_per_angstrom": 0.053}, "structure_from_the_learned_potential": {"cubic_cell_side_angstrom": 13.964, "positions_angstrom": {"Ga": [[10.448, 0.198, 8.484], [11.38, 10.521, 13.738], [9.625, 2.189, 11.282], [0.852, 4.089, 2.082], [12.662, 2.796, 13.472], [6.304, 8.533, 10.881], [11.339, 5.509, 11.294], [1.033, 9.776, 13.731], [7.999, 10.356, 13.288], [12.029, 13.346, 11.803], [12.886, 2.248, 9.696], [3.305, 6.469, 1.12]], "S": [[6.055, 9.259, 12.998], [9.668, 12.228, 7.552], [9.967, 13.913, 10.778], [13.407, 1.289, 11.78], [11.787, 12.707, 13.931], [13.62, 2.262, 1.475], [12.624, 0.58, 8.216], [12.94, 8.96, 0.116], [2.681, 4.327, 0.777], [10.957, 3.592, 9.977]], "Te": [[2.227, 10.825, 1.936], [11.122, 2.835, 5.629], [9.122, 5.889, 3.493], [10.776, 10.043, 4.658], [3.848, 1.882, 3.218], [1.485, 11.624, 11.912], [3.572, 13.09, 4.867], [9.453, 6.949, 7.712], [2.931, 2.102, 10.553], [5.703, 7.464, 5.945], [6.178, 2.514, 13.301], [9.228, 6.134, 12.735], [13.444, 5.16, 12.739], [4.255, 5.617, 9.054], [6.489, 10.641, 3.351], [2.477, 7.743, 12.955], [7.443, 10.315, 9.336], [9.019, 2.069, 7.299], [0.917, 3.638, 8.741], [1.689, 3.182, 4.528], [5.288, 12.062, 9.647], [3.98, 0.772, 13.11], [7.799, 9.477, 5.523], [5.854, 2.759, 5.022], [0.859, 7.574, 7.112], [9.852, 2.018, 3.28], [6.941, 4.518, 2.221], [11.821, 7.593, 9.753], [13.146, 13.151, 3.249], [2.478, 7.612, 3.382], [3.491, 4.685, 11.559], [11.642, 10.911, 7.28], [3.515, 5.573, 4.98], [11.064, 5.811, 1.501], [5.951, 6.76, 0.996], [3.989, 8.308, 9.622], [6.528, 13.917, 7.943], [0.64, 7.572, 9.892], [7.412, 5.32, 6.49], [9.426, 9.851, 1.445], [10.095, 2.487, 13.782], [11.245, 7.163, 5.568], [13.157, 11.444, 10.392], [3.789, 10.439, 5.948], [1.248, 13.927, 6.152], [1.377, 13.5, 1.505], [5.175, 12.607, 0.744], [2.25, 13.297, 8.71], [7.096, 2.473, 10.698], [4.759, 2.058, 7.519], [7.575, 12.938, 13.418], [7.03, 13.229, 4.182], [13.599, 10.461, 3.608], [1.655, 10.635, 7.676], [9.841, 13.246, 3.753], [13.562, 6.309, 2.766], [9.943, 10.026, 11.563], [13.386, 5.079, 6.752], [7.501, 6.21, 10.571]]}}, "structure_relaxed_by_dft": {"cubic_cell_side_angstrom": 13.964, "positions_angstrom": {"Ga": [[10.389, 0.101, 8.614], [11.841, 10.583, 0.561], [9.487, 2.311, 11.33], [0.915, 4.279, 2.185], [12.586, 2.758, 13.5], [6.278, 8.647, 11.16], [11.262, 5.614, 11.19], [1.145, 9.926, 13.457], [8.312, 10.499, 13.308], [11.848, 13.38, 11.924], [12.821, 2.261, 9.889], [3.425, 6.738, 1.304]], "S": [[6.178, 9.829, 13.052], [9.673, 12.262, 7.479], [9.88, 0.054, 10.859], [13.326, 1.23, 11.904], [11.415, 12.772, 0.1], [13.646, 2.446, 1.536], [12.483, 0.74, 8.26], [13.079, 9.048, 13.51], [2.834, 4.544, 1.002], [10.898, 3.613, 9.983]], "Te": [[2.078, 11.153, 1.656], [11.119, 2.294, 5.8], [9.09, 5.364, 3.368], [10.693, 10.525, 4.448], [3.6, 1.502, 3.145], [1.388, 11.915, 11.755], [3.335, 12.771, 4.97], [9.48, 6.494, 7.656], [2.943, 2.666, 10.783], [5.799, 7.089, 6.033], [5.865, 2.47, 13.093], [9.198, 6.343, 12.665], [13.293, 5.237, 12.833], [3.976, 5.744, 9.473], [6.375, 9.788, 3.214], [3.013, 8.157, 13.086], [7.521, 10.29, 9.439], [8.759, 1.766, 7.343], [0.947, 3.533, 9.052], [1.723, 3.17, 4.501], [6.085, 12.619, 10.272], [4.107, 0.258, 12.872], [8.018, 8.57, 5.104], [5.813, 2.448, 4.694], [0.92, 7.303, 6.882], [9.888, 2.674, 3.409], [6.857, 4.43, 1.839], [11.872, 7.682, 9.691], [13.249, 13.515, 3.301], [2.638, 7.557, 3.686], [3.063, 5.196, 12.097], [11.563, 10.839, 7.054], [3.907, 5.275, 4.674], [11.478, 5.622, 1.148], [6.07, 6.931, 1.064], [4.295, 8.466, 9.381], [6.369, 13.606, 7.695], [0.643, 7.479, 9.614], [7.332, 4.89, 6.943], [9.665, 9.306, 1.218], [10.014, 2.577, 13.834], [11.239, 6.502, 5.447], [12.89, 11.44, 10.59], [3.717, 10.403, 6.502], [1.02, 13.631, 6.167], [1.205, 13.894, 1.278], [5.39, 12.955, 1.056], [2.179, 13.768, 8.69], [6.999, 2.649, 10.562], [4.806, 1.959, 7.208], [7.973, 13.152, 13.964], [6.95, 12.406, 4.048], [13.283, 10.741, 3.04], [2.297, 10.983, 8.861], [9.212, 12.896, 2.568], [13.631, 6.568, 2.656], [9.721, 10.339, 11.056], [13.379, 4.987, 6.473], [7.25, 6.255, 10.726]]}}, "run_times": ["a learned potential's quench at 0.5 K/ps in LAMMPS, 4 melts to a run, 4 runs (399 to 401 atoms): 6,390 to 7,494 s each on 4 vCPUs (AMD EPYC).", "a learned potential's quench of 6 small cells in LAMMPS (81 atoms): 294 s on 4 vCPUs (AMD EPYC).", "r²SCAN-D3 relaxation, 6 runs (79 to 81 atoms): 417 to 744 s each on 16 vCPUs (AMD EPYC, Intel Xeon).", "r²SCAN-D3 single point, 6 runs (79 to 81 atoms): 9 to 40 s each on 16 vCPUs (AMD EPYC, Intel Xeon).", "HSE06 single point, 6 runs (79 to 81 atoms): 26 to 56 s each on 16 vCPUs (AMD EPYC)."]}